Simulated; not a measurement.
{"formula": "Sm2GaSbO7", "space_group": "Imma", "property": "effective masses", "method": {"name": "r²SCAN without spin–orbit coupling or phonons, as the bare bands' conductivity masses, averaged over each edge's carriers at 300 K", "program": "Our DFT code and BoltzTraP2 26.3.1"}, "notes": ["A carrier's mass is the harmonic mean over directions.", "The distance to the next band is the least at one k-point, among the states within 0.1 eV of the edge.", "Real 4f levels, which are left out, can lie within the gap, and then take the place of a band edge.", "Coordinates of k are in the reciprocal axes of the conventional cell.", "The remaining notes are on the crystal's structure and ground state.", "Sm is calculated as trivalent, with its 4f electrons held in the core, so their moment and levels are left out. Its PAW file is pslibrary's, regenerated with an added f projector that was set by agreement with VASP.", "Sm's empty 4f level may really lie below the conduction band, and narrow the gap.", "The gap in r²SCAN is usually too narrow, unless a real 4f level lies inside it.", "The ground state's values with spin–orbit coupling are our DFT code's without it, plus the changes that VASP finds in r²SCAN, since our DFT code can't add it with our PAW files that hold 4f electrons in the core."], "caution": "Some of these results are doubtful; see the notes after them.", "values": {"electron_mass_mₑ": 0.38, "electron_masses_by_direction_mₑ": {"along a": 0.36, "along c": 0.39, "along b": 0.39}, "electron_density_of_states_mass_mₑ": 0.37, "effective_density_of_conduction_states_at_300_K_per_cm3": 5.6e+18, "conduction_bottom_at": "Γ", "distance_to_the_next_conduction_band_eV": 1.41, "hole_mass_mₑ": 3.0, "hole_masses_by_direction_mₑ": {"along a": 1.9, "along b": 3.2, "along c": 6.5}, "hole_density_of_states_mass_mₑ": 4.7, "effective_density_of_valence_states_at_300_K_per_cm3": 2.6e+20, "valence_top_at": "near k = (0.62, 0, 0)", "distance_to_the_next_valence_band_eV": 0.08}, "structure": {"cell": {"a": 7.248, "b": 7.368, "c": 10.318}, "sites": [["Sm", "4a", 0, 0, 0], ["Sm", "4c", 0.25, 0.25, 0.25], ["Ga", "4d", 0.25, 0.25, 0.75], ["Sb", "4b", 0, 0, 0.5], ["O", "4e", 0, 0.25, 0.1255], ["O", "4e", 0, 0.25, 0.422], ["O", "4e", 0, 0.25, 0.83], ["O", "16j", 0.2016, 0.0414, 0.6252]], "relaxed_in": "r²SCAN", "starting_structure": "a guess, made by putting other elements into another crystal's structure, and relaxing or resizing it with learned potentials"}, "ground_state": {"method": "r²SCAN", "program": "our DFT code", "energy_above_hull_meV_per_atom": 5, "magnetic_order_without_4f_moments": "none"}, "notes_on_the_results": {"notes": ["HSE06 puts the valence top at Γ, so the holes' masses may differ from these."], "on_the_method": {"known_error": "We have no test on bands as narrow as its holes', whose masses depend strongly on the functional, and whose real carriers often hop as small polarons."}}, "run_times": {"this_property": ["Our DFT code, r²SCAN single point with band energies, 6 runs (22 atoms, 45 k-points): from 8 s (bands at 38 k-points) to 41 s (bands at 320 k-points) on 16 vCPUs (Intel Xeon), summing to 2.5 min.", "Our DFT code, r²SCAN single point with band energies (22 atoms, 45 k-points, bands at 1 k-point): 12 s on 4 vCPUs (Intel Xeon).", "BoltzTraP2, band interpolation and Boltzmann transport (22 atoms, 4 bands, 568 irreducible k-points): 18 s on 4 vCPUs (Intel Xeon).", "Together these used 41 vCPU-minutes."]}}